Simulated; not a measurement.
{"formula": "Mg2GeTe4", "space_group": "Pnma", "property": "effective masses", "method": {"name": "r²SCAN+rVV10 without spin–orbit coupling or phonons, as the bare bands' conductivity masses, averaged over each edge's carriers at 300 K", "program": "The DFT code and BoltzTraP2 26.3.1", "known_error": "In our tests against HSE06 with spin–orbit coupling, r²SCAN's mean masses were 8% off for the electrons of 12 semiconductors and 13% off for the holes of nine, which were mostly too light."}, "notes": ["A carrier's mass is the harmonic mean over directions.", "The distance to the next band is the least at one k-point, among the states within 0.1 eV of the edge.", "Spin–orbit coupling on its heavy atoms can change the masses markedly.", "Coordinates of k are in the reciprocal axes of the conventional cell.", "The remaining notes are on the crystal's structure and ground state.", "Without spin–orbit coupling, a narrow gap in r²SCAN+rVV10 of a compound of Sb, Te, Hg or Tl can be too wide as well as too narrow.", "With spin–orbit coupling a gap in r²SCAN+rVV10 is usually too narrow, so it needn't be nearer the real one than the gap without."], "caution": "The crystal's structure or ground state is in some doubt; see the notes after the results.", "values": {"electron_mass_mₑ": 0.37, "electron_masses_by_direction_mₑ": {"along c": 0.33, "along b": 0.34, "along a": 0.44}, "electron_density_of_states_mass_mₑ": 0.56, "effective_density_of_conduction_states_at_300_K_per_cm3": 1e+19, "conduction_bottom_at": "near k = (0, 0, 0.3)", "distance_to_the_next_conduction_band_eV": 0.37, "hole_mass_mₑ": 1.0, "hole_masses_by_direction_mₑ": {"along b": 0.55, "along c": 1.7, "along a": 2.0}, "hole_density_of_states_mass_mₑ": 1.4, "effective_density_of_valence_states_at_300_K_per_cm3": 4.1e+19, "valence_top_at": "Γ", "distance_to_the_next_valence_band_eV": 0.0}, "structure": {"cell": {"a": 14.565, "b": 8.472, "c": 6.865}, "sites": [["Mg", "4a", 0, 0, 0], ["Mg", "4c", 0.232, 0.25, 0.498], ["Ge", "4c", 0.413, 0.25, 0.9084], ["Te", "4c", 0.0746, 0.25, 0.7521], ["Te", "4c", 0.4077, 0.25, 0.282], ["Te", "8d", 0.1695, 0.512, 0.2431]], "relaxed_in": "r²SCAN+rVV10", "starting_structure": "a guess, made by putting other elements into another crystal's structure, and relaxing or resizing it with learned potentials"}, "ground_state": {"method": "r²SCAN+rVV10", "program": "dft", "energy_above_hull_meV_per_atom": 26, "magnetic_order": "none"}, "notes_on_the_results": {"notes": ["The remaining notes are on the crystal's structure and ground state.", "The ground state's band edges weren't searched for again with spin–orbit coupling, so its gap with that may be too wide."]}, "run_times": {"this_property": ["r²SCAN+rVV10 single point with band energies, 7 runs (28 atoms, 36 k-points): from 11 s (bands at 1 k-point) to 4.6 min (bands at 320 k-points) on 16 vCPUs (Intel Xeon), summing to 16 min.", "BoltzTraP2, band interpolation and Boltzmann transport (28 atoms, 10 bands, 603 irreducible k-points): 7 s on 4 vCPUs (AMD EPYC).", "Together these used 4.2 vCPU-hours."]}}